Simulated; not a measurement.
{"formula": "FrHgAs", "space_group": "P6_3/mmc", "property": "Bader charges", "method": {"name": "r²SCAN+rVV10, with Bader's analysis of the density", "program": "our DFT code", "known_error": "In our tests on over 100 crystals, our DFT code's and VASP's mean charges of an element differed by 0.01 e in the median, and by about 0.3 e at most, in perchlorates, where our DFT code's match a calculation with all the electrons."}, "notes": ["A Bader charge is not an oxidation state: in a salt it's usually smaller, and in an alloy it also counts how the atoms share the space.", "Our own script averages the atoms' charges, and gives any maximum of the density on a bond between two like atoms of a non-metal or metalloid to those atoms.", "Electrons between the atoms, as in an electride, count as an atom's unless the density has a maximum there.", "The values leave out spin–orbit coupling.", "The remaining notes are on the crystal's structure and ground state.", "Nearly all the compounds of Fr from which the hull is built are copies of like elements' compounds, so a missing competing phase is likelier than usual.", "The ground state's two gaps alone don't show whether spin–orbit coupling has inverted the bands."], "caution": "The crystal's structure or ground state is in some doubt; see the notes after the results.", "values": {"mean_charges_e": {"Fr": 0.74, "Hg": -0.09, "As": -0.65}, "mean_basin_volumes_Å3": {"Fr": 42.8, "Hg": 30.6, "As": 32.7}}, "structure": {"cell": {"a": 4.585, "c": 11.655}, "sites": [["Fr", "2a", 0, 0, 0], ["Hg", "2c", "1/3", "2/3", 0.25], ["As", "2d", "1/3", "2/3", 0.75]], "relaxed_in": "r²SCAN+rVV10", "starting_structure": "a guess, made by putting other elements into another crystal's structure, with its cell estimated from like compounds, by learned potentials and a fit to DFT's volumes"}, "ground_state": {"method": "r²SCAN+rVV10", "program": "our DFT code", "energy_above_hull_meV_per_atom": 0, "magnetic_order": "none"}, "notes_on_the_results": {"notes": ["The remaining notes are on the crystal's structure and ground state.", "The ground state's bands, in r²SCAN+rVV10, touch or overlap only slightly, and that functional can close a real gap."]}, "run_times": {"this_property": ["Our DFT code, r²SCAN+rVV10 single point with Bader charges (6 atoms, 605 k-points): 32 s on 4 vCPUs (Intel Xeon)."]}}